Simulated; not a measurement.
{"property": "segregation of a dopant, solute or vacancy to a planar fault", "host": "Ge", "host_structure": "hexagonal-diamond", "fault": "I3 (T2) stacking fault on (0 0 0 1)", "guest": "Sb on a site of Ge, at a charge of +1", "series": ["Guests on sites of Ge at the I3 (T2) stacking fault on (0 0 0 1) in hexagonal-diamond Ge"], "definition": "A segregation energy is that of the cell with the guest at a site, less that with it at the reference, 11.9 Å from the fault's middle. A negative one means that the fault binds the guest. The cell has a uniform background of opposite charge, and no free carriers. The record is for this charge alone, which needn't be the stable one.", "method": "r²SCAN in VASP 6.6.1, with plane waves and PAW, in a fixed periodic cell of 192 sites, in which the faults lie 26 Å apart and the guest 13.9 Å from its images. The learned potential PET-MAD, which knows no charge, relaxed 24 starts, with the guest or its neighbours pushed off each site. r²SCAN relaxed every atom, from each ideal site, shaken and without symmetry. It took the PAW files Ge and Sb_GW, and our own optimiser moved the atoms. Any Bader charges are critic2's, on VASP's grid, and any moments are within the PAW spheres. The plane waves had a cutoff of 350 eV, with Gaussian smearing of 0.01 eV, and energies are taken to zero width. The k-mesh was 2×2×1, shifted off Γ. Each final structure was run with and without spin, unless it had closed shells and a gap of over 0.4 eV, and the lower state kept. HSE06 and PBEsol repeated the main sites as single points on r²SCAN's structures, at 350 and 350 eV. The structures were scaled by 1.004 for PBEsol, which brings the pure host to that functional's own volume. HSE06 began from r²SCAN's spin, at the one k-point (¼, ¼, ¼) and with a coarser grid for the orbitals, and its energies add r²SCAN's change from those to its own mesh and grid. There is no spin–orbit coupling, and no vibration or temperature. Neighbours are listed out to 2.99 Å, or to 1.22 times the nearest one's distance if that is more. The clean fault's and the perfect crystal's values are from smaller cells, with their own meshes and cutoffs. VASP's warning BRMIX is harmless where it comes from starting a charged cell with neutral atoms' densities.", "known_errors": "No segregation energy has been checked against a measurement. Wider or longer cells moved ten guests' energies by 0.003 eV (3%) on average, and at most by 0.019. A search with about three times the starts, and harder shakes, changed one of 32 cases drawn at random by over 0.01 eV: an interstitial H, by 0.08. None of those guests had a lone pair. Any checks and tests that are quoted were made in another program, our DFT code, on like cells. On 33 cases in semiconductors, the two programs' segregation energies differed on average by 0.005 eV (2%) in r²SCAN and 0.004 (2%) in HSE06, and at most by 0.04 of 1.5 eV.", "segregation_energy_on_the_site_nearest_the_fault's_middle_eV": {"r2SCAN": 0.008, "HSE06": 0.007, "PBEsol": 0.008}, "agreement": "Every method is within 0.01 of zero.", "sites": [{"height_ang": -1.24, "segregation_energy_eV": {"r2SCAN": 0.008, "HSE06": 0.007, "PBEsol": 0.008}, "r2SCAN": {"without_the_guest": {"stacking": "hexagonal", "neighbours_ang": "3 Ge at 2.453, 1 Ge at 2.477"}, "neighbours_ang": "3 Ge at 2.629, 1 Ge at 2.651", "move_off_the_site_ang": 0.0, "bader_charge_e": 0.0, "gap_on_a_mesh_that_misses_the_band_edges_eV": 0.65}}, {"height_ang": -2.07, "segregation_energy_eV": {"r2SCAN": 0.035, "HSE06": 0.03, "PBEsol": 0.032}, "r2SCAN": {"without_the_guest": {"stacking": "cubic", "neighbours_ang": "4 Ge at 2.453"}, "neighbours_ang": "4 Ge at 2.627", "move_off_the_site_ang": 0.01, "bader_charge_e": 0.0, "gap_on_a_mesh_that_misses_the_band_edges_eV": 0.64}}, {"height_ang": -4.52, "segregation_energy_eV": {"r2SCAN": 0.038}, "r2SCAN": {"without_the_guest": {"stacking": "cubic", "neighbours_ang": "4 Ge at 2.453"}, "neighbours_ang": "4 Ge at 2.627", "move_off_the_site_ang": 0.0, "bader_charge_e": 0.0, "gap_on_a_mesh_that_misses_the_band_edges_eV": 0.66}}, {"height_ang": -5.35, "segregation_energy_eV": {"r2SCAN": 0.014}, "r2SCAN": {"without_the_guest": {"stacking": "hexagonal", "neighbours_ang": "3 Ge at 2.453, 1 Ge at 2.474"}, "neighbours_ang": "3 Ge at 2.628, 1 Ge at 2.647", "move_off_the_site_ang": 0.0, "bader_charge_e": 0.0, "gap_on_a_mesh_that_misses_the_band_edges_eV": 0.67}}, {"height_ang": -11.12, "segregation_energy_eV": {"r2SCAN": 0.001}, "r2SCAN": {"without_the_guest": {"stacking": "hexagonal", "neighbours_ang": "3 Ge at 2.454, 1 Ge at 2.472"}, "neighbours_ang": "3 Ge at 2.630, 1 Ge at 2.644", "move_off_the_site_ang": 0.01, "bader_charge_e": 0.0, "gap_on_a_mesh_that_misses_the_band_edges_eV": 0.71}}, {"height_ang": 11.95, "role": "the reference", "stands_at_eV": 0.0, "r2SCAN": {"without_the_guest": {"stacking": "hexagonal", "neighbours_ang": "3 Ge at 2.454, 1 Ge at 2.472"}, "neighbours_ang": "3 Ge at 2.630, 1 Ge at 2.643", "move_off_the_site_ang": 0.01, "bader_charge_e": 0.0, "gap_on_a_mesh_that_misses_the_band_edges_eV": 0.72}}], "clean_fault_r2SCAN": {"energy_mJ_per_m2": -93.2, "expansion_along_the_normal_ang": -0.052, "volume_for_each_site_ang3": 22.84}, "perfect_crystal_r2SCAN": {"space_group": "P6_3/mmc (194)", "unstrained_cell_to_which_the_indices_refer": {"a_ang": 4.0, "b_ang": 4.0, "c_ang": 6.608, "alpha": 90.0, "beta": 90.0, "gamma": 120.0}, "bulk_modulus_at_fixed_shape_and_sites_GPa": 74, "unstrained_gap_on_its_own_denser_mesh_eV": 0.1}, "structures_r2SCAN": {"about": "The atoms are those nearest the guest, in Å from it, with z along the fault's normal.", "cell_ang": [[11.999, -6.927, 0.0], [0.0, 13.855, 0.0], [0.0, 0.0, 26.379]], "at_a_height_of_-1.24_ang": ["Sb 0.000 0.000 0.000", "Ge -2.140 -1.236 -0.892", "Ge 0.001 2.473 -0.892", "Ge 2.142 -1.237 -0.892", "Ge 0.002 0.000 2.651", "Ge -2.010 -3.507 0.007", "Ge -4.042 0.012 0.007", "Ge 2.032 3.495 0.006", "Ge 4.043 0.012 0.007", "Ge 2.011 -3.507 0.007", "Ge -2.032 3.495 0.006", "Ge -0.002 2.321 -3.335", "Ge 2.009 -1.161 -3.334", "Ge -2.011 -1.160 -3.334", "Ge -2.033 -1.175 3.330", "Ge 0.001 2.350 3.331", "Ge 2.037 -1.175 3.331"], "at_the_reference": ["Sb 0.000 0.000 0.000", "Ge 2.141 1.236 -0.896", "Ge 0.000 -2.473 -0.896", "Ge -2.141 1.237 -0.896", "Ge 0.001 0.001 2.643", "Ge -2.032 -3.494 0.006", "Ge -4.042 -0.012 0.006", "Ge 2.010 3.508 0.006", "Ge 4.043 -0.013 0.006", "Ge 2.034 -3.494 0.006", "Ge -2.010 3.508 0.006", "Ge -2.035 1.175 3.326", "Ge 2.035 1.175 3.327", "Ge 0.000 -2.349 3.327", "Ge 2.014 1.163 -3.357", "Ge 0.000 -2.327 -3.357", "Ge -2.016 1.163 -3.357", "Ge 0.000 0.000 -4.139"]}, "run_times": ["r²SCAN relaxation of the perfect crystal, in VASP (4 atoms): 275 s on 16 vCPUs (AMD EPYC).", "r²SCAN relaxation of a fault, with single points of it and of the perfect crystal, in VASP (16 atoms): 257 s on 32 vCPUs (AMD EPYC).", "a search of a guest's sites and forms on the learned potential PET-MAD (192 atoms): 91 s on 16 vCPUs (AMD EPYC).", "r²SCAN runs of the wide cell without a guest, in VASP, 2 runs (192 atoms): 425 to 2,757 s each on 32 vCPUs (AMD EPYC, Intel Xeon).", "r²SCAN relaxation and single point of a guest at one site, in VASP, 6 runs (192 atoms): 1,178 to 2,391 s each on 32 vCPUs (AMD EPYC, Intel Xeon).", "HSE06 single points on r²SCAN's structures, in VASP, 3 runs (192 atoms): 2,561 to 4,319 s each on 32 vCPUs (AMD EPYC, Intel Xeon).", "PBEsol search for the perfect crystal's volume, in VASP (4 atoms): 21 s on 16 vCPUs (AMD EPYC).", "PBEsol single points on r²SCAN's structures, in VASP, 3 runs (192 atoms): 284 to 1,101 s each on 32 vCPUs (AMD EPYC)."]}